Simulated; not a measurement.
{"formula": "SrI2·6H2O", "space_group": "P321", "property": "band gap", "method": {"name": "HSE06, without phonons or spin–orbit coupling, but for the values that name the coupling", "program": "dft", "known_error": "In our tests on crystals other than halides to which it gave 4 to 6 eV, HSE06 missed 14 measured band gaps by 0.4 eV on average, nearly always too narrow, and 28 edges of absorption by as much, either way."}, "notes": ["The change that spin–orbit coupling makes to the gap is from HSE06 made self-consistent with it."], "values": {"band_gap_eV": 4.49, "gap_type": "direct", "valence_top_at": "Γ", "conduction_bottom_at": "Γ", "least_direct_gap_eV": 4.49, "band_gap_with_spin_orbit_eV": 4.37, "least_direct_gap_with_spin_orbit_eV": 4.37}, "structure": {"cell": {"a": 8.522, "c": 4.193}, "sites": [["Sr", "1a", 0, 0, 0], ["O", "3e", 0.2986, 0, 0], ["O", "3f", 0.7989, 0, 0.5], ["H", "6g", 0.0912, 0.4136, 0.909], ["H", "6g", 0.1035, 0.7801, 0.4775], ["I", "2d", "1/3", "2/3", 0.5472]], "relaxed_in": "r²SCAN+rVV10", "starting_structure": "a guess, made by putting other elements into another crystal's structure, and relaxing or resizing it with learned potentials"}, "ground_state": {"method": "r²SCAN+rVV10", "program": "dft", "energy_above_hull_meV_per_atom": 0, "band_gap_eV": 3.82, "band_gap_with_spin_orbit_eV": 3.71, "magnetic_order": "none"}, "run_times": {"this_property": ["HSE06 single point with band energies, 2 runs (21 atoms, bands at 1 k-point): 12 s (16 k-points) and 13 s (36 k-points) on 16 vCPUs (AMD EPYC).", "HSE06+SOC single point with band energies (21 atoms, 16 k-points, bands at 1 k-point): 47 s on 16 vCPUs (AMD EPYC).", "Together these used 19 vCPU-minutes."]}}